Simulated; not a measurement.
{"material": "Pca2₁ CoAsS(010) on P-4m2 AlGaAs₂(001) [zincblende (100)]", "family": "junctions of semiconductors and insulators", "design": {"substrate": "AlGaAs2", "film": "CoAsS", "fit": 1}, "method": "One abrupt interface between two stoichiometric slabs in vacuum, at 0 K, with the film strained to the substrate. Indices are on the axes of each space group's standard setting. Each crystal was relaxed beforehand in r²SCAN+rVV10 in VASP. The learned potential PET-MAD ranked its faces and endings, and with D3 chose the arrangement, and but for magnetic metals and some other magnets set the film's thinning and inner displacements and each slab's far face, which DFT holds as they are. r²SCAN+rVV10 in our DFT code (PAW, 480 eV, dipole correction) relaxed up to 6 Å on each side of the interface, and the same atoms of each slab alone, for up to three pairs of endings. The values are those of the pair with the highest work of separation less the cost of its two cuts, which is the potential's less what the bare slabs gain in DFT. A further search with PET-MAD and D3 then tried AlGaAs₂(001) with endings that keep alternate atoms of a plane, as on a chessboard. Its best pair of endings was relaxed in the same way, with its next if that was within 0.5 J/m², unless the potential put them over 1.5 J/m² behind the first search's best. They're ranked against single points of the first search's leading pair on that build, whose relaxed bare film they use where they share it. In that ranking the cuts' costs are from the bare slabs' DFT energies, with the potential's allowance for one face of a slab having relaxed more than the other. Any lead of under 0.4 J/m² then counts as a tie, as does one against a further pair that rests on the cost of a slab whose two faces are unlike. Band edges are those of the unstrained bulk crystals in HSE06, plus any spin–orbit shift, lined up by the atoms' potentials in each slab's middle, and followed to the interface along any field there. The spin–orbit shifts of AlGaAs₂ and CoAsS are from r²SCAN in VASP.", "check_against_measurements": {"summary": "The valence offsets were compared with published measurements on 103 pairs, whatever face was measured, and the conduction offsets on 40, many of them derived from measured gaps. They were 0.91 and 0.93 eV off (root mean square). Half of the valence offsets were within 0.38 eV, but 19 missed by over 1 eV, and the worst by 3.9 eV. Sorted afterwards, those with a face that is said to be made neutral by a partly filled plane, or with a warning of a field, did no better than predicting no change, and those with a gap of over 6 eV were about 1.2 eV off. The work and the dipole are unchecked. About a fifth of the library was added after this comparison: most of its magnets, ordered alloys and semimetals, every crystal of over 24 atoms, and those with Pr, Nd or a noble gas.", "properties": {"valence offset": {"bar": "missed, with a mean error in a change of 0.92 eV, against a bar of 0.35 and 1.76 for predicting no change", "least_change_taken_as_resolved": "0.95 eV"}, "conduction offset": {"bar": "missed, with a mean error in a change of 0.70 eV, against a bar of 0.35 and 1.42 for predicting no change", "least_change_taken_as_resolved": "0.95 eV"}}}, "warnings": ["Under this face, AlGaAs₂'s ordered cell has planes with unlike shares of Ga and Al, where a random alloy's are alike. So its bare levels and the values belong to this ordering and ending, and needn't be the alloy's.", "AlGaAs₂ is a small ordered cell, which stands for a crystal whose mixed atoms are usually disordered. Its gap and band edges may differ from a random one's by a few tenths of an eV.", "Nothing tests how far the two crystals would react in time, or whether this interface could be grown. Other faces, endings or oxygen contents can give very different values."], "caution": "Some of these results are doubtful; see the notes after them.", "substrate": {"formula": "AlGaAs2", "space_group": "P-4m2", "lattice_lengths_A": [3.996, 3.996, 5.672], "face": "(001)", "cells_in_the_ending": 2, "outer_planes_before_relaxing": "Al, As₂ at 1.4 Å, Ga₂ at 2.8 Å", "on_the_relaxed_bare_face": "each element's outermost atom lies at a depth of 0.0 Å for Al, 0.0 Å for As and 1.5 Å for Ga", "hse06_gap_eV": 1.75, "r2scan_rvv10_gap_without_spin_orbit_coupling_eV": 1.46, "spin_orbit_coupling_included": true, "bare_ionisation_energy_eV": 5.23, "bare_electron_affinity_eV": 3.48}, "film": {"formula": "CoAsS", "space_group": "Pca2_1", "lattice_lengths_A": [5.544, 5.55, 5.539], "face": "(010)", "cells_in_the_ending": 1, "outer_planes_before_relaxing": "S₂, Co₂ at 0.6 Å, As₂ at 1.3 Å, As₂ at 2.8 Å", "on_the_relaxed_bare_face": "each element's outermost atom lies at a depth of 0.0 Å for S, 0.7 Å for Co and 1.1 Å for As", "note": "The lattice lengths are the unstrained crystal's, and the bare levels the strained film's.", "hse06_gap_eV": 1.74, "r2scan_rvv10_gap_without_spin_orbit_coupling_eV": 1.12, "spin_orbit_coupling_included": true, "bare_ionisation_energy_eV": 6.08, "bare_electron_affinity_eV": 4.34}, "fit": "1 cell of CoAsS(010) on 2 of AlGaAs₂(001), in 31.9 Å² and 80 atoms; the film is strained by +2.0% and +1.9% in the plane and −0.6% along its normal", "values": {"valence_offset_eV": -0.5, "conduction_offset_eV": -0.51, "work_of_separation_J_per_m2": 1.42, "shortest_distance_across_A": 2.33, "interface_dipole_eV": null, "alignment": "staggered (type II), with the lower conduction edge in CoAsS and the higher valence edge in AlGaAs₂"}, "standard_errors": {"work_of_separation_J_per_m2": 0.15, "valence_offset_eV": 0.26, "conduction_offset_eV": 0.26, "interface_dipole_eV": null, "shortest_distance_across_A": 0.04}, "definitions": {"valence_offset_eV": "The film's valence edge less the substrate's.", "conduction_offset_eV": "The film's conduction edge less the substrate's.", "work_of_separation_J_per_m2": "The energy to part the interface into two relaxed slabs, with the film still strained.", "shortest_distance_across_A": "The shortest distance between an atom of the substrate and one of the film.", "interface_dipole_eV": "How far joining raises the film's levels against the substrate's, from where a common vacuum level puts them.", "standard_errors": "Rough allowances for tied endings, a field in a slab, charge in r²SCAN's bands or a semimetal's gap on the k-mesh. They aren't statistical, and leave out the method's own error."}, "search": ["the learned potential PET-MAD, with D3's dispersion, relaxed 32 placings in its first search and 30 more in its further one, and has a work of separation of 1.48 J/m² for the reported placing", "AlGaAs₂(001) is made neutral by a partly filled outer plane, and ends, before relaxing and in 2 cells of its face, in Al, As₂ at 1.4 Å, Ga₂ at 2.8 Å", "CoAsS ends, before relaxing and in one cell of its face, in S₂, Co₂ at 0.6 Å, As₂ at 1.3 Å, As₂ at 2.8 Å", "AlGaAs₂'s indices are on its ordered cell's axes, and its (001) is the (100) face of its parent zincblende"], "other_endings": null, "bonding": "shortest distance across 2.33 Å (S–Al, the film's atom first); contacts within 1.17 times their covalent radii and 0.7 Å of both atoms' shortest: S–Al 6.3 per nm² at 2.33–2.36 Å, Co–As 6.3 per nm² at 2.55–2.68 Å, Co–Al 3.1 per nm² at 2.70 Å", "structure": {"cell_A": [[3.996, 3.996, 0.0], [-3.996, 3.996, 0.0], [0.0, 0.0, 56.0]], "symbols": "Al As As Ga Ga As As Al Al As As Ga Ga As As Al Al As As Ga Ga As As Al Al As As Ga Ga As As Al S S Co Co As As As As Co Co S S S S Co Co As As As As Co Co S S S S Co Co As As As As Co Co S S S S Co Co As As As As Co Co S S", "substrate_atoms": 32, "positions_from_the_learned_potential_A": [[2.0, 2.01, 6.85], [2.0, 4.31, 6.8], [-2.0, 3.7, 6.8], [0.0, 0.0, 8.3], [0.0, 4.0, 8.3], [-0.01, 6.0, 9.77], [0.01, 2.0, 9.77], [2.0, 2.0, 11.17], [-2.0, 2.0, 11.17], [2.0, 4.0, 12.59], [-2.0, 4.0, 12.59], [0.0, 0.0, 14.01], [0.0, 4.0, 14.01], [0.0, 5.99, 15.43], [0.0, 2.0, 15.43], [2.0, 2.0, 16.84], [-2.0, 2.0, 16.84], [2.0, 4.0, 18.26], [-2.0, 4.0, 18.26], [0.0, 0.0, 19.68], [0.0, 4.0, 19.68], [0.0, 5.99, 21.1], [0.0, 2.0, 21.1], [2.0, 2.01, 22.52], [2.0, 5.98, 22.49], [2.01, 4.03, 23.93], [-2.04, 3.97, 23.89], [0.02, 7.96, 25.42], [-0.05, 3.94, 25.3], [-0.21, 5.89, 26.78], [0.48, 2.06, 26.77], [2.16, 5.79, 27.1], [-0.32, 5.25, 49.2], [0.72, 2.3, 49.2], [1.55, 4.26, 48.55], [-2.29, 4.42, 48.56], [-0.34, 7.28, 48.07], [-1.31, 2.31, 48.07], [0.67, 4.32, 46.48], [-2.35, 5.29, 46.48], [-0.33, 6.36, 45.81], [-0.39, 2.3, 45.81], [2.61, 4.32, 45.23], [-2.35, 3.36, 45.23], [-0.35, 5.37, 43.77], [0.6, 2.32, 43.77], [1.63, 4.31, 43.17], [-2.33, 4.34, 43.17], [-0.35, 7.27, 42.47], [-1.3, 2.32, 42.47], [0.69, 4.32, 41.01], [-2.35, 5.27, 41.02], [-0.33, 6.34, 40.31], [-0.37, 2.31, 40.31], [2.59, 4.32, 39.71], [-2.35, 3.37, 39.71], [-0.35, 5.37, 38.26], [0.6, 2.32, 38.26], [1.63, 4.31, 37.65], [-2.33, 4.34, 37.65], [-0.35, 7.27, 36.95], [-1.3, 2.32, 36.95], [0.69, 4.32, 35.5], [-2.35, 5.27, 35.5], [-0.33, 6.34, 34.79], [-0.37, 2.31, 34.79], [2.59, 4.32, 34.19], [-2.35, 3.37, 34.19], [-0.35, 5.36, 32.74], [0.61, 2.32, 32.74], [1.61, 4.3, 32.14], [-2.32, 4.35, 32.14], [-0.34, 7.26, 31.46], [-1.3, 2.31, 31.47], [0.65, 4.3, 29.95], [-2.32, 5.33, 29.95], [-0.32, 6.36, 29.27], [-0.39, 2.27, 29.32], [2.63, 4.28, 28.79], [-2.33, 3.31, 28.81]], "relaxed_positions_A": [[2.0, 2.01, 6.85], [2.0, 4.31, 6.8], [-2.0, 3.7, 6.8], [0.0, 0.0, 8.3], [0.0, 4.0, 8.3], [-0.01, 6.0, 9.77], [0.01, 2.0, 9.77], [2.0, 2.0, 11.17], [-2.0, 2.0, 11.17], [2.0, 4.0, 12.59], [-2.0, 4.0, 12.59], [0.0, 0.0, 14.01], [0.0, 4.0, 14.01], [0.0, 5.99, 15.43], [0.0, 2.0, 15.43], [2.0, 2.0, 16.84], [-2.0, 2.0, 16.84], [2.0, 4.0, 18.26], [-2.0, 4.0, 18.26], [0.0, 0.0, 19.68], [0.0, 4.0, 19.68], [0.0, 5.99, 21.1], [0.0, 2.0, 21.1], [2.0, 2.01, 22.53], [1.99, 5.98, 22.49], [2.01, 4.03, 23.95], [-2.05, 3.97, 23.9], [0.02, 7.95, 25.44], [-0.05, 3.93, 25.3], [-0.2, 5.87, 26.78], [0.5, 2.07, 26.79], [2.17, 5.79, 27.08], [-0.32, 5.25, 49.21], [0.72, 2.3, 49.21], [1.56, 4.27, 48.57], [-2.28, 4.42, 48.57], [-0.33, 7.29, 48.08], [-1.31, 2.32, 48.08], [0.68, 4.33, 46.5], [-2.34, 5.3, 46.5], [-0.32, 6.36, 45.82], [-0.38, 2.3, 45.82], [2.62, 4.32, 45.24], [-2.34, 3.36, 45.24], [-0.35, 5.38, 43.79], [0.6, 2.33, 43.79], [1.63, 4.31, 43.18], [-2.32, 4.34, 43.18], [-0.34, 7.28, 42.48], [-1.3, 2.32, 42.48], [0.7, 4.32, 41.03], [-2.34, 5.28, 41.03], [-0.33, 6.34, 40.32], [-0.37, 2.31, 40.32], [2.6, 4.33, 39.72], [-2.34, 3.38, 39.72], [-0.35, 5.38, 38.27], [0.6, 2.33, 38.27], [1.63, 4.31, 37.67], [-2.32, 4.34, 37.67], [-0.34, 7.28, 36.96], [-1.3, 2.32, 36.96], [0.7, 4.32, 35.51], [-2.34, 5.28, 35.51], [-0.33, 6.34, 34.8], [-0.37, 2.31, 34.8], [2.6, 4.33, 34.2], [-2.34, 3.38, 34.2], [-0.34, 5.37, 32.75], [0.61, 2.32, 32.75], [1.63, 4.3, 32.14], [-2.32, 4.36, 32.14], [-0.33, 7.27, 31.45], [-1.3, 2.32, 31.46], [0.66, 4.3, 29.95], [-2.31, 5.33, 29.95], [-0.3, 6.37, 29.28], [-0.39, 2.27, 29.31], [2.64, 4.28, 28.78], [-2.32, 3.34, 28.8]], "largest_force_eV_per_A": 0.034}, "notes_on_the_results": {"warnings": ["AlGaAs₂'s bare levels, and so the dipole, are those of its partly filled plane, and may be far from a real surface's. So may the line-up, where the crystals hardly bond.", "Alone, the slab of AlGaAs₂ has rearranged, moving an atom of Al by 1.3 Å, much as in the joined cell. Its bare levels are that slab's, and the work is measured against it.", "Another arrangement ties with the reported one, so its values could have come first.", "The comparison with measurements was made on an earlier build than this pair's runs, and wasn't repeated on theirs.", "The comparison with measurements had no search of the whole zone, and took every spin–orbit shift from r²SCAN, so it doesn't test how the edges of CoAsS are found here."], "why_null": "Values of other_endings and interface_dipole_eV that aren't known to be sound are left out."}, "run_times": ["structure search with the learned potential PET-MAD and D3 (80 atoms): 140 s on 16 vCPUs (AMD EPYC).", "r²SCAN+rVV10 potentials and edges of a bulk crystal in our DFT code, 2 runs (4 to 12 atoms): 7 to 11 s each on 16 vCPUs (Intel Xeon).", "HSE06 band edges of a bulk crystal in our DFT code, 2 runs (4 to 12 atoms): 9 to 16 s each on 16 vCPUs (AMD EPYC).", "r²SCAN+rVV10 relaxation of a slab in our DFT code, 3 runs (32 to 80 atoms): 49 to 252 s each on 16 vCPUs (AMD EPYC, Intel Xeon).", "r²SCAN+rVV10 single point of a slab in our DFT code, 3 runs (32 to 80 atoms): 14 to 120 s each on 16 vCPUs (AMD EPYC, Intel Xeon).", "structure search with the learned potential PET-MAD and D3 (80 atoms): 255 s on 16 vCPUs (AMD EPYC).", "r²SCAN+rVV10 single point of a slab in our DFT code, 7 runs (32 to 80 atoms): 24 to 248 s each on 8 vCPUs (AMD EPYC, Intel Xeon).", "potentials and band edges of a bulk crystal in our DFT code, in r²SCAN+rVV10, 2 runs (4 to 12 atoms): 6 to 11 s each on 16 vCPUs (AMD EPYC).", "r²SCAN+rVV10 relaxation of a slab in our DFT code, 2 runs (80 atoms): 97 to 172 s each on 16 vCPUs (AMD EPYC).", "r²SCAN+rVV10 relaxation of a slab in our DFT code, 2 runs (32 atoms): 41 to 94 s each on 8 vCPUs (AMD EPYC).", "energies of bare slabs, with their faces cut and relaxed, in the learned potential PET-MAD with D3, 2 runs (32 atoms): 26 to 30 s each on 4 vCPUs (AMD EPYC, Intel Xeon).", "HSE06 band edges of AlGaAs₂, at listed points and over the zone, in our DFT code (4 atoms): 11 s on 16 vCPUs (AMD EPYC).", "HSE06 band edges of CoAsS, at listed points and over the zone, in our DFT code (12 atoms): 25 s on 16 vCPUs (Intel Xeon)."]}